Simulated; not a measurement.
{"formula": "BaCaMgSb2", "space_group": "Cmc2_1", "property": "Seebeck coefficient against doping and temperature", "of": {"carriers": "electrons"}, "method": {"name": "Boltzmann equation at a constant relaxation time, on HSE06's bands with spin–orbit coupling, as our own script fitted them to its levels and r²SCAN's", "program": "The DFT code and BoltzTraP2 26.3.1", "known_error": "In our tests on 16 doped crystals with gaps under 1 eV in r²SCAN, it missed 66 measured coefficients by 20 μV/K in the median, and nine in ten by under 70. Our checks add no k-points between the lines that a note describes, so a value can occasionally be off by several times what they show, above all where many bands cross near an edge, as in a supercell."}, "notes": ["Each mass is that of one parabolic band with as many electrons and the same conductivity or Seebeck coefficient. Those are of the electrons alone, and count the undoped crystal's own among them.", "The values without an axis are for grains of all orientations side by side.", "While one sign of carrier conducts, the coefficient depends on how the relaxation time changes with energy, and not on its length. The second set of values has scattering in proportion to the density of states, which in doped crystals missed measurements by more, nearly always falling short, and sometimes had the wrong sign.", "Doping only moves the Fermi level in the static crystal's bands, which is crude at 10²¹ per cm³. Phonon drag and polarons are left out, and whether the crystal can be so doped or so heated isn't calculated.", "The remaining notes are on the crystal's structure and ground state.", "Without spin–orbit coupling, a narrow gap in r²SCAN+rVV10 of a compound of Sb, Te, Hg or Tl can be too wide as well as too narrow."], "caution": "Some of these results are doubtful; see the notes after them.", "structure": {"cell": {"a": 4.768, "b": 18.712, "c": 7.408}, "sites": [["Ba", "4a", 0, 0.1978, 0], ["Ca", "4a", 0, 0.0208, 0.2875], ["Mg", "4a", 0, 0.4068, 0.117], ["Sb", "4a", 0, 0.1643, 0.5167], ["Sb", "4a", 0, 0.4425, 0.5036]], "relaxed_in": "r²SCAN+rVV10", "starting_structure": "a guess, made by putting other elements into another crystal's structure, and relaxing or resizing it with learned potentials"}, "values": {"net_doping_per_cm3": [1e+18, 1e+19, 1e+20, 1e+21], "seebeck_coefficient_microvolt_per_K": {"300 K": [-374, -187, -56, null], "600 K": [-464, -272, -108, null], "900 K": [-338, -326, -155, null]}, "seebeck_coefficient_with_scattering_by_density_of_states_microvolt_per_K": {"300 K": [-328, -145, -29, null], "600 K": [-411, -220, -60, null], "900 K": [-285, -263, -88, null]}, "seebeck_coefficient_by_axis_microvolt_per_K": {"a": {"300 K": [-374, -187, -56, null], "600 K": [-465, -271, -108, null], "900 K": [-451, -328, -154, null]}, "b": {"300 K": [-376, -188, -57, null], "600 K": [-465, -273, -108, null], "900 K": [-295, -323, -149, null]}, "c": {"300 K": [-374, -186, -54, null], "600 K": [-458, -271, -108, null], "900 K": [-39, -323, -166, null]}}, "conductivity_over_relaxation_time_1e18_per_ohm_m_s": {"300 K": [0.095, 0.94, 8.4, null], "600 K": [0.09, 0.89, 8.1, null], "900 K": [0.12, 0.82, 7.5, null]}, "conductivity_over_relaxation_time_by_axis_1e18_per_ohm_m_s": {"a": {"300 K": [0.21, 2.0, 18, null], "600 K": [0.19, 1.9, 17, null], "900 K": [0.24, 1.8, 16, null]}, "b": {"300 K": [0.036, 0.36, 3.3, null], "600 K": [0.035, 0.34, 3.2, null], "900 K": [0.05, 0.32, 2.9, null]}, "c": {"300 K": [0.044, 0.43, 3.8, null], "600 K": [0.041, 0.4, 3.6, null], "900 K": [0.082, 0.38, 3.5, null]}}, "undoped_seebeck_coefficient_microvolt_per_K": {"300 K": -26, "600 K": -55, "900 K": -68}, "undoped_seebeck_coefficient_with_scattering_by_density_of_states_microvolt_per_K": {"300 K": 137, "600 K": -1, "900 K": -48}, "undoped_seebeck_coefficient_by_axis_microvolt_per_K": {"a": {"300 K": -803, "600 K": -475, "900 K": -360}, "b": {"300 K": 179, "600 K": 56, "900 K": 7}, "c": {"300 K": 768, "600 K": 419, "900 K": 295}}, "undoped_conductivity_over_relaxation_time_1e18_per_ohm_m_s": {"300 K": 4.8e-06, "600 K": 0.0062, "900 K": 0.088}, "undoped_conductivity_over_relaxation_time_by_axis_1e18_per_ohm_m_s": {"a": {"300 K": 6.5e-06, "600 K": 0.0088, "900 K": 0.13}, "b": {"300 K": 2.2e-06, "600 K": 0.0028, "900 K": 0.039}, "c": {"300 K": 5.8e-06, "600 K": 0.0071, "900 K": 0.096}}, "undoped_carriers_of_each_sign_per_cm3": {"300 K": 26000000000000.0, "600 K": 3.7e+16, "900 K": 5.9e+17}, "fermi_level_above_the_conduction_band_bottom_eV": {"300 K": [-0.05, 0.03, 0.18, null], "600 K": [-0.15, -0.02, 0.17, null], "900 K": [-0.26, -0.09, 0.14, null]}, "conductivity_mass_in_electron_masses": {"300 K": [0.3, 0.3, 0.33, null], "600 K": [0.31, 0.32, 0.35, null], "900 K": [0.34, 0.34, 0.38, null]}, "seebeck_mass_in_electron_masses": {"300 K": [0.4, 0.4, 0.41, null], "600 K": [0.4, 0.4, 0.42, null], "900 K": [0.43, 0.43, 0.46, null]}, "highest_power_factor_over_relaxation_time_1e10_W_per_m_K2_s": {"300 K": 3.5, "600 K": 10, "900 K": 20}, "doping_at_that_power_factor_per_cm3": {"300 K": 2e+19, "600 K": 6e+20, "900 K": 6e+20}, "seebeck_coefficient_at_that_power_factor_microvolt_per_K": {"300 K": -133, "600 K": -56, "900 K": -82}, "with_a_coefficient_of_at_least_100_microvolt_per_K": {"highest_power_factor_over_relaxation_time_1e10_W_per_m_K2_s": {"600 K": 9.6, "900 K": 20}, "doping_at_that_power_factor_per_cm3": {"600 K": 7e+19, "900 K": 3e+20}, "seebeck_coefficient_at_that_power_factor_microvolt_per_K": {"600 K": -132, "900 K": -100}}, "gap_of_these_bands_eV": 0.63}, "ground_state": {"method": "r²SCAN+rVV10", "program": "dft", "energy_above_hull_meV_per_atom": 0, "magnetic_order": "none"}, "notes_on_the_results": {"notes": ["The bands are r²SCAN's, corrected by a fit to HSE06's own levels at 42 k-points. Near the edges the fit misses a point that is left out of it by about 3 meV, on average.", "The bands have a gap of 0.63 eV, against a gap of 0.50 eV in r²SCAN with spin–orbit coupling.", "Within 0.3 eV of their bottom, the conduction bands have minima at the zone-boundary point k = (0, 1, 0) (one valley). Here k is in the reciprocal axes of the conventional cell. Valleys with a barrier of under 15 meV between them count as one. Where two bands cross, the interpolation can make the crossing look like a valley.", "The sums count the calculated bands' states within 1.2 eV of the band edges, with BoltzTraP2's limit on the Fermi function's argument (fd._FD_XMAX) set to 60. For the second set, our script finds the mean squared velocity at each energy in bins of 0.005 meV, on up to eight randomly shifted k-meshes.", "BoltzTraP2 interpolated the bands from 341 k-points that symmetry leaves distinct, and misses further points near the edges by about 1 meV. The crystal's lattice planes lie up to 9.4 Å apart, so each k-point near a band edge was put on a line of 16 across the zone, at right angles to those planes. As a check, the sums were repeated with lines of half as many, and with a Fourier series that is smoother from one line to the next, each time with other random shifts. That changes the given tables of Seebeck coefficients and conductivities by 2% or less, with a coefficient's size taken as at least 86 μV/K and at most 500.", "The undoped crystal's own electrons and holes change the coefficient by 10 μV/K or more up to 10¹⁸ per cm³ at 900 K, and the second set's often at heavier doping and lower temperature too. Those values hang on the gap, and on giving electrons and holes the same relaxation time.", "The undoped values hang on the gap, and the coefficient above all on the assumption that electrons and holes have the same relaxation time. At 300 K the two sets disagree even in its sign, so the bands alone don't settle it. At 300 and 600 K they hold only for a perfect crystal, since a real one's defects can outnumber so few carriers.", "A null Seebeck coefficient at one doping is where the Fermi level would lie over 0.5 eV beyond the gap, which wasn't calculated.", "The highest power factor is sought among the dopings of 10¹⁷ to 10²¹ per cm³ that give the coefficient the carriers' own sign, and leave the Fermi level within 0.5 eV of the gap. At 600 and 900 K its coefficient is under 100 μV/K in size, so the carriers' own conduction of heat would leave a poor thermoelectric."]}, "run_times": {"this_property": ["r²SCAN single point, 2 runs (10 atoms): 17 s (36 k-points) and 23 s (144 k-points) on 4 vCPUs (AMD EPYC).", "r²SCAN single point with band energies (10 atoms, 80 k-points, bands at 102 k-points): 20 s on 16 vCPUs (AMD EPYC).", "r²SCAN single point with band energies, 2 runs (10 atoms, 80 k-points): 24 s (bands at 7 k-points) and 28 s (bands at 18 k-points) on 4 vCPUs (AMD EPYC).", "r²SCAN+SOC single point with band energies, 5 runs (10 atoms, 60 k-points): from 20 s (bands at 14 k-points) to 58 s (bands at 74 k-points) on 16 vCPUs (AMD EPYC), summing to 2.8 min.", "Gaussian-process model of a hybrid's correction to the bands, 3 runs: 1 to 2 s each on 4 vCPUs, summing to 4 s.", "HSE06+SOC single point with band energies, 4 runs (10 atoms, 36 k-points, light settings): from 1.7 min (bands at 6 k-points) to 2.2 min (bands at 9 k-points) on 32 vCPUs (AMD EPYC), summing to 7.9 min.", "r²SCAN+SOC single point with band energies, 2 runs (10 atoms, 60 k-points, bands at 103 k-points): 2.2 to 2.5 min each on 16 vCPUs (Intel Xeon).", "BoltzTraP2, band interpolation and Boltzmann transport, 3 runs (10 atoms, 12 bands): from 12 s to 29 s (both of those: 341 irreducible k-points) on 4 vCPUs (AMD EPYC), summing to 64 s.", "BoltzTraP2, band interpolation and search for valleys (10 atoms, 12 bands, 141 irreducible k-points): 7 s on 4 vCPUs (AMD EPYC).", "Together these used 6.5 vCPU-hours."]}}